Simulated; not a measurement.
{"formula": "LiCmCl4", "space_group": "I4_1/a", "property": "magnetic ordering temperature, exchange couplings and magnons", "method": {"name": "r²SCAN fit to collinear orders' energies, with a classical Monte Carlo", "program": "The DFT code and UppASD 6.0.2", "known_error": "Our tests had too few crystals with such spins to give its error."}, "notes": ["These values belong to the calculated collinear order, which may well not be the real one, and another order would have others.", "The couplings are from the energies of collinear orders, with the relaxed crystal held. 12 runs were made, in cells of up to 24 atoms. The k-meshes have 16 to 32 points.", "The Curie–Weiss temperature is much rougher than an ordering temperature, and can have the wrong sign where couplings compete.", "With the same couplings, quantum spins S would have mean-field and Curie–Weiss temperatures (S + 1)/S times as large as these classical ones.", "The remaining notes are on the crystal's structure and ground state.", "Nearly all the compounds of Cm from which the hull is built are copies of like elements' compounds, so a missing competing phase is likelier than usual.", "The gap of a halide in r²SCAN is typically 25 to 35% too narrow, by our tests.", "With spin–orbit coupling a gap in r²SCAN is usually too narrow, so it needn't be nearer the real one than the gap without.", "r²SCAN can choose the wrong magnetic order, or give one to a crystal that really has none."], "caution": "The crystal's structure or ground state is in some doubt; see the notes after the results.", "values": {"curie_temperature_K": null}, "structure": {"origin_choice": 2, "cell": {"a": 6.513, "c": 13.341}, "sites": [["Li", "4a", 0, 0.25, 0.125], ["Cm", "4b", 0, 0.25, 0.625], ["Cl", "16f", 0.1684, 0.0307, 0.795]], "relaxed_in": "r²SCAN", "starting_structure": "a guess, made by putting other elements into another crystal's structure, with its cell estimated from like compounds, by learned potentials and a fit to DFT's volumes"}, "ground_state": {"method": "r²SCAN", "program": "dft", "energy_above_hull_meV_per_atom": 5, "magnetic_order": "ferromagnetic", "kind_of_order_is_decided_in_this_method": false}, "notes_on_the_results": {"notes": ["Because of the f moments of Cm, none of the figures below is given as a value.", "They are fitted to E = −Σ J e·e over pairs of unit vectors, so a positive J favours parallel spins. There are 5 couplings, out to 9.2 Å, which take in those of longer bonds. The fit has no separate term for one bond within that reach, at 8.01 Å, so its coupling is either missing or taken in by others. The fit misses the energies by 0.00 meV per spin, where those energies span 0.55 meV per spin. The spins are Cm 7.0 μB, by the orders' net moments. Spin–orbit coupling is left out, and the functional describes the f moments of Cm badly, so what follows may be far from the truth.", "The chief couplings in meV, each with the first atom's number of such neighbours: Cm–Cm +0.14 (4 at 4.66 Å), 0.00 (4 at 6.51 Å), 0.00 (4 at 8.01 Å), 0.00 (8 at 8.11 Å), 0.00 (4 at 9.21 Å).", "All of one atom's couplings add up to: Cm +0.56 meV.", "In the model this order is stable against every small turn, so no spiral, canting or other order lies lower.", "In a classical Monte Carlo (UppASD) it orders at 1.4 K, against 2.2 K in mean field. The Curie–Weiss temperature is +2.2 K for these classical spins.", "Magnons, by UppASD's linear spin-wave theory without anisotropy: their band is 0.31 meV wide, and the stiffness D of ħω = Dq² is 0.54 meV Å², the geometric mean of three principal values that run from 0.43 to 0.85. That is an exchange stiffness A of 0.01 pJ/m.", "The remaining notes are on the crystal's structure and ground state.", "The magnetic order is undecided, since the lowest states are too close to rank with confidence."]}, "run_times": {"this_property": ["r²SCAN single point, 7 runs (spin-polarised): from 29 s (12 atoms, 32 k-points) to 2.3 min (24 atoms, 16 k-points) on 4 vCPUs (Intel Xeon), summing to 8.9 min.", "r²SCAN single point, 5 runs (24 atoms, spin-polarised): from 24 s (16 k-points) to 74 s (18 k-points) on 16 vCPUs, summing to 2.9 min.", "UppASD, classical Heisenberg Monte Carlo temperature scan with the model's ground state and spin waves (2 spins and 24 couplings per cell, supercells of some thousands of spins): 18 s on 16 vCPUs (Intel Xeon).", "Together these used 86 vCPU-minutes."]}}